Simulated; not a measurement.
{"formula": "SrPtGa3", "space_group": "Cmcm", "property": "Bader charges", "method": {"name": "r²SCAN, with Bader's analysis of the density", "program": "our DFT code", "known_error": "In our tests on over 100 crystals, our DFT code's and VASP's mean charges of an element differed by 0.01 e in the median, and by about 0.3 e at most, in perchlorates, where our DFT code's match a calculation with all the electrons."}, "notes": ["Sites are numbered by element in the order of the structure's list, and are given only where an element's atoms differ by 0.05 e or more.", "A Bader charge is not an oxidation state: in a salt it's usually smaller, and in an alloy it also counts how the atoms share the space.", "Our own script averages the atoms' charges, and gives any maximum of the density on a bond between two like atoms of a non-metal or metalloid to those atoms.", "Electrons between the atoms, as in an electride, count as an atom's unless the density has a maximum there.", "The values leave out spin–orbit coupling."], "caution": "The crystal's structure or ground state is in some doubt; see the notes after the results.", "values": {"mean_charges_e": {"Sr": 1.39, "Pt": -1.36, "Ga": -0.01}, "charges_of_unlike_sites_e": {"Ga1": -0.27, "Ga2": 0.12}, "mean_basin_volumes_Å3": {"Sr": 18.3, "Pt": 26.8, "Ga": 18.5}}, "structure": {"cell": {"a": 6.35, "b": 10.452, "c": 6.064}, "sites": [["Sr", "4c", 0, 0.2389, 0.25], ["Pt", "4c", 0, 0.8932, 0.25], ["Ga", "4c", 0, 0.6552, 0.25], ["Ga", "8e", 0.2702, 0, 0]], "relaxed_in": "r²SCAN", "starting_structure": "a guess, made by putting other elements into another crystal's structure, and relaxing or resizing it with learned potentials"}, "ground_state": {"method": "r²SCAN", "program": "our DFT code", "energy_above_hull_meV_per_atom": 0, "magnetic_order": "none"}, "notes_on_the_results": {"notes": ["The remaining notes are on the crystal's structure and ground state.", "Learned potentials relaxed some other structures of this formula and put them higher, and DFT didn't calculate them, so one may still be lower."]}, "run_times": {"this_property": ["Our DFT code, r²SCAN single point with Bader charges (10 atoms, 448 k-points): 28 s on 4 vCPUs (AMD EPYC)."]}}